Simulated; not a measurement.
{"formula": "Cs2Ac2Ti3O10", "space_group": "I4/mmm", "property": "orbital make-up of the electronic states", "method": {"name": "r²SCAN, with Löwdin's projections of the states", "program": "our DFT code", "known_error": "In our tests on 61 crystals, our DFT code and VASP agreed within 0.05 eV on a centre and 1 point on a share nine times in ten, but another choice of orbitals often changes a share by 10 to 60% of itself, and typically moves a centre by 0.1 eV, or by 0.3 for an early metal's d and 0.7 for a metal's p."}, "notes": ["Our DFT code projects the states on free atoms' orbitals, made orthogonal by Löwdin's method, and our own script averages over energy, so counts and shares are approximate.", "A shell's centre is the mean energy of the middle 80% of its filled states, over all its element's atoms, and its marks are the means around their 10% and 90% points. Its count includes its share of the bonds, so a formally empty shell has one too.", "What a shell has below the lowest energy that is counted, as in the 2s bands of N, O and F, is left out, so its count can be short.", "Energies are from the valence-band top, and states are counted down to −12 eV, or −17 for Cs 5p. A shell may have gaps between its marks, so its centre is a mean and needn't be a level. Weight in a distant band can pull a mark far out, and the centre too.", "The shares of the highest filled and the lowest empty state are means over any states that are degenerate with them. Those within 0.3 eV can differ, since a flatter band nearby can outweigh that state.", "The rest of the states lies in shells that aren't named, such as most elements' outer s, or in no orbital, as between the atoms. Most metals' empty p shells aren't projected on, so their neighbours' counts and shares take in part of that weight.", "The empty d shell of Cs isn't projected on, so the other atoms' shares take in part of that weight.", "The d shell of Ac is wide enough to take in part of the neighbours' states, so its weight in the filled states can be too high.", "The f shell of Ac is empty in the free atom, so its count is mixed in from other states, and its weight in the filled states depends much on the projection.", "These states are calculated without spin–orbit coupling, which would split Cs 5p.", "The remaining notes are on the crystal's structure and ground state.", "The gap in r²SCAN is typically 20 to 30% too narrow, by our tests."], "structure": {"cell": {"a": 3.961, "c": 32.375}, "sites": [["Cs", "4e", 0, 0, 0.295], ["Ac", "4e", 0, 0, 0.4337], ["Ti", "2a", 0, 0, 0], ["Ti", "4e", 0, 0, 0.1304], ["O", "4c", 0, 0.5, 0], ["O", "4e", 0, 0, 0.0592], ["O", "4e", 0, 0, 0.184], ["O", "8g", 0, 0.5, 0.1192]], "relaxed_in": "r²SCAN", "starting_structure": "a guess, made by putting other elements into another crystal's structure, and relaxing or resizing it with learned potentials"}, "values": {"filled_shells": {"Cs 5p": {"electrons_per_atom": 5.9, "centre_eV": -7.02, "lower_mark_eV": -7.7, "upper_mark_eV": -5.8}, "Ac 6d": {"electrons_per_atom": 1.0, "centre_eV": -2.56, "lower_mark_eV": -4.0, "upper_mark_eV": -0.8}, "Ac 5f": {"electrons_per_atom": 0.4, "centre_eV": -2.02, "lower_mark_eV": -4.0, "upper_mark_eV": -0.5}, "Ti 3d": {"electrons_per_atom": 2.0, "centre_eV": -2.72, "lower_mark_eV": -4.0, "upper_mark_eV": -1.2}, "O 2p": {"electrons_per_atom": 4.9, "centre_eV": -1.85, "lower_mark_eV": -3.6, "upper_mark_eV": -0.4}}, "shares_within_0.3_eV_of_the_valence_band_top_percent": {"O 2p": 94, "Ac 5f": 1, "Ac 6d": 1, "Ti 3d": 1, "the rest": 3}, "shares_within_0.3_eV_of_the_conduction_band_bottom_percent": {"Ti 3d": 93, "O 2p": 3, "Ac 6d": 2, "Ac 5f": 1}, "shares_of_the_highest_filled_state_percent": {"O 2p": 94, "Ac 5f": 2, "Ti 3d": 1, "the rest": 2}, "shares_of_the_lowest_empty_state_percent": {"Ti 3d": 96, "Ac 6d": 2, "Ac 5f": 1}}, "ground_state": {"method": "r²SCAN", "program": "our DFT code", "energy_above_hull_meV_per_atom": 0, "magnetic_order": "none"}, "notes_on_the_results": {"notes": ["The highest energy at which Cs 5p holds most of the states is −6.30 eV, and the next band begins 1.75 eV above that."]}, "run_times": {"this_property": ["Our DFT code, r²SCAN single point with density of states (17 atoms, 7×7×7 k-mesh, 14×14×14 k-mesh for the density of states): 72 s on 16 vCPUs (Intel Xeon)."]}}